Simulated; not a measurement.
{"formula": "La3Ir2Ga9", "space_group": "Immm", "property": "Bader charges", "method": {"name": "r²SCAN, with Bader's analysis of the density", "program": "our DFT code", "known_error": "In our tests on over 100 crystals, our DFT code's and VASP's mean charges of an element differed by 0.01 e in the median, and by about 0.3 e at most, in perchlorates, where our DFT code's match a calculation with all the electrons."}, "notes": ["Sites are numbered by element in the order of the structure's list, and are given only where an element's atoms differ by 0.05 e or more.", "A Bader charge is not an oxidation state: in a salt it's usually smaller, and in an alloy it also counts how the atoms share the space.", "Our own script averages the atoms' charges, and gives any maximum of the density on a bond between two like atoms of a non-metal or metalloid to those atoms.", "Electrons between the atoms, as in an electride, count as an atom's unless the density has a maximum there.", "The values leave out spin–orbit coupling."], "caution": "The crystal's structure or ground state is in some doubt; see the notes after the results.", "structure": {"cell": {"a": 4.339, "b": 9.845, "c": 12.707}, "sites": [["La", "2a", 0, 0, 0], ["La", "4i", 0, 0, 0.3135], ["Ir", "4h", 0, 0.2118, 0.5], ["Ga", "2d", 0.5, 0, 0.5], ["Ga", "8l", 0, 0.28, 0.1268], ["Ga", "8l", 0, 0.3644, 0.3369]], "relaxed_in": "r²SCAN", "starting_structure": "a guess, made by putting other elements into a known structure and scaling its cell"}, "values": {"mean_charges_e": {"La": 1.42, "Ir": -1.32, "Ga": -0.18}, "charges_of_unlike_sites_e": {"Ga1": -0.01, "Ga2": -0.13, "Ga3": -0.27}, "mean_basin_volumes_Å3": {"La": 21.4, "Ir": 23.4, "Ga": 17.8}}, "ground_state": {"method": "r²SCAN", "program": "our DFT code", "energy_above_hull_meV_per_atom": 100, "magnetic_order": "none"}, "notes_on_the_results": {"notes": ["The remaining notes are on the crystal's structure and ground state.", "Started from a learned potential's guess instead, DFT relaxes the crystal into another form, with space group Immm and 19.73 Å³ per atom, which is 6 meV per atom lower, and which the energy above the hull doesn't count."]}, "run_times": {"this_property": ["Our DFT code, r²SCAN single point with Bader charges (14 atoms, 324 k-points): 14 s on 16 vCPUs (AMD EPYC)."]}}